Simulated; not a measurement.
{"property": "segregation of a dopant, solute or vacancy to a planar fault", "host": "ZnSe", "host_structure": "zinc-blende", "fault": "intrinsic stacking fault on (1 1 1)", "guest": "As on a site of Se, at a charge of −1", "series": ["Guests on sites of Se at the intrinsic stacking fault on (1 1 1) in zinc-blende ZnSe"], "definition": "A segregation energy is that of the cell with the guest at a site, less that with it at the reference, 12.7 Å from the fault's middle. A negative one means that the fault binds the guest. The cell has a uniform background of opposite charge, and no free carriers. The record is for this charge alone, which needn't be the stable one. The fault is polar: in r²SCAN an electron's potential energy steps by +0.013 eV across it, as the height rises towards the cation face. So a negative guest lies 0.013 eV higher anywhere above the fault, until free carriers screen the step. Its energies are shifted to count from the crystal on the other side, with the repeated cell's own field taken out. Every method takes r²SCAN's step, so they agree more than they otherwise would.", "method": "r²SCAN in our DFT code, with plane waves and PAW, in a fixed periodic cell of 192 sites, in which the faults lie 26 Å apart and the guest 13.9 Å from its images. The learned potential PET-MAD, which knows no charge, relaxed 20 starts, with the guest or its neighbours pushed off each site. r²SCAN relaxed every atom, from each ideal site, shaken and without symmetry. The plane waves faded out smoothly about a cutoff of 450 eV, with Gaussian smearing of 0.01 eV, and energies are taken to zero width. The k-mesh was 2×2×1, shifted off Γ. Our DFT code's search for lower electronic states ran on each final structure, and included magnetic ones. HSE06 and PBEsol repeated the main sites as single points on r²SCAN's structures, at 300 and 300 eV. The structures were scaled by 0.994 for PBEsol, which brings the pure host to that functional's own volume. As one of a random few per cent, r²SCAN's single points were repeated in VASP 6.6.1, at 520 eV and from our DFT code's moments. There is no spin–orbit coupling, and no vibration or temperature. Neighbours are listed out to 2.99 Å, or to 1.22 times the nearest one's distance if that is more.", "known_errors": "No segregation energy has been checked against a measurement. Wider or longer cells moved ten guests' energies by 0.003 eV (3%) on average, and at most by 0.019. A search with about three times the starts, and harder shakes, changed one of 32 cases drawn at random by over 0.01 eV: an interstitial H, by 0.08. None of those guests had a lone pair.", "segregation_energy_on_the_site_nearest_the_fault's_middle_eV": {"r2SCAN": 0.024, "HSE06": 0.02, "PBEsol": 0.024, "r2SCAN in VASP": 0.015}, "agreement": "The methods agree on the sign. They span 0.009, or 43% of their mean size.", "lowest_site_near_the_fault": {"height_ang": -3.69, "segregation_energy_eV": {"r2SCAN": 0.005, "HSE06": 0.002, "PBEsol": 0.006, "r2SCAN in VASP": -0.001}}, "sites": [{"height_ang": -0.41, "segregation_energy_eV": {"r2SCAN": 0.024, "HSE06": 0.02, "PBEsol": 0.024, "r2SCAN in VASP": 0.015}, "r2SCAN": {"without_the_guest": {"stacking": "hexagonal", "neighbours_ang": "4 Zn at 2.457", "bader_charge_e": -0.84}, "neighbours_ang": "4 Zn at 2.360", "move_off_the_site_ang": 0.0, "bader_charge_e": -0.82, "gap_on_a_mesh_that_misses_the_band_edges_eV": 2.19}}, {"height_ang": 2.87, "segregation_energy_eV": {"r2SCAN": 0.024, "HSE06": 0.023, "PBEsol": 0.023, "r2SCAN in VASP": 0.015}, "r2SCAN": {"without_the_guest": {"stacking": "hexagonal", "neighbours_ang": "4 Zn at 2.455", "bader_charge_e": -0.84}, "neighbours_ang": "3 Zn at 2.357, 1 Zn at 2.362", "move_off_the_site_ang": 0.0, "bader_charge_e": -0.81, "gap_on_a_mesh_that_misses_the_band_edges_eV": 2.2}}, {"height_ang": -3.69, "segregation_energy_eV": {"r2SCAN": 0.005, "HSE06": 0.002, "PBEsol": 0.006, "r2SCAN in VASP": -0.001}, "r2SCAN": {"without_the_guest": {"stacking": "cubic", "neighbours_ang": "4 Zn at 2.455", "bader_charge_e": -0.84}, "neighbours_ang": "4 Zn at 2.358", "move_off_the_site_ang": 0.0, "bader_charge_e": -0.81, "gap_on_a_mesh_that_misses_the_band_edges_eV": 2.22}}, {"height_ang": -10.24, "segregation_energy_eV": {"r2SCAN": 0.0}, "r2SCAN": {"without_the_guest": {"stacking": "cubic", "neighbours_ang": "4 Zn at 2.454", "bader_charge_e": -0.84}, "neighbours_ang": "4 Zn at 2.357", "move_off_the_site_ang": 0.0, "bader_charge_e": -0.81, "gap_on_a_mesh_that_misses_the_band_edges_eV": 2.27}}, {"height_ang": 12.69, "role": "the reference", "stands_at_eV": 0.013, "r2SCAN": {"without_the_guest": {"stacking": "cubic", "neighbours_ang": "4 Zn at 2.454", "bader_charge_e": -0.84}, "neighbours_ang": "4 Zn at 2.356", "move_off_the_site_ang": 0.0, "bader_charge_e": -0.81, "gap_on_a_mesh_that_misses_the_band_edges_eV": 2.26}}], "clean_fault_r2SCAN": {"energy_mJ_per_m2": 18.9, "expansion_along_the_normal_ang": 0.024, "volume_for_each_site_ang3": 22.77}, "perfect_crystal_r2SCAN": {"space_group": "F-43m (216)", "unstrained_cell_to_which_the_indices_refer": {"a_ang": 5.667, "b_ang": 5.667, "c_ang": 5.667, "alpha": 90.0, "beta": 90.0, "gamma": 90.0}, "bulk_modulus_at_fixed_shape_and_sites_GPa": 65, "unstrained_gap_eV": 1.88}, "structures_r2SCAN": {"about": "The atoms are those nearest the guest, in Å from it, with z along the fault's normal.", "cell_ang": [[12.021, -6.94, 0.0], [0.0, 13.88, 0.0], [0.0, 0.0, 26.197]], "at_a_height_of_-0.41_ang": ["As 0.000 0.000 0.000", "Zn 1.924 1.111 0.791", "Zn 0.000 -2.222 0.791", "Zn -1.925 1.111 0.792", "Zn 0.000 0.001 -2.362", "Se -2.021 3.473 0.005", "Se 2.021 3.474 0.005", "Se 4.019 0.013 0.005", "Se -1.998 -3.487 0.005", "Se 1.998 -3.487 0.005", "Se -4.019 0.013 0.005", "Se 2.014 1.162 3.289", "Se 0.000 -2.325 3.289", "Se -2.014 1.162 3.290", "Se 2.002 1.155 -3.304", "Se 0.000 -2.311 -3.304", "Se -2.001 1.155 -3.304", "Zn 0.000 0.000 4.069"], "at_the_reference": ["As 0.000 0.000 0.000", "Zn -1.925 -1.112 0.780", "Zn 0.000 2.224 0.779", "Zn 1.926 -1.111 0.779", "Zn -0.001 -0.001 -2.357", "Se -2.018 -3.475 0.005", "Se 2.018 -3.475 0.005", "Se -4.018 -0.010 0.005", "Se -2.000 3.485 0.005", "Se 0.000 2.331 3.274", "Se 2.001 3.485 0.005", "Se 2.019 -1.165 3.274", "Se 4.019 -0.010 0.005", "Se -2.019 -1.166 3.275", "Se 2.002 1.156 -3.290", "Se 0.000 -2.312 -3.291", "Se -2.002 1.156 -3.291"]}, "run_times": ["r²SCAN relaxation of the perfect crystal, in our DFT code (2 atoms): 9 s on 8 vCPUs (AMD EPYC).", "r²SCAN relaxation of a fault, with single points of it and of the perfect crystal, in our DFT code, 2 runs (16 to 28 atoms): 96 to 167 s each on 16 vCPUs (AMD EPYC).", "a search of a guest's sites and forms on the learned potential PET-MAD (192 atoms): 72 s on 16 vCPUs (Intel Xeon).", "r²SCAN runs of the wide cell without a guest, in our DFT code, 2 runs (192 atoms): 35 to 373 s each on 16 vCPUs (AMD EPYC).", "r²SCAN relaxation and single point of a guest at one site, in our DFT code, 5 runs (192 atoms): 871 to 1,514 s each on 16 vCPUs (AMD EPYC, AMD EPYC 9755, Intel Xeon).", "HSE06 single points on r²SCAN's structures, in our DFT code (192 atoms): 113 s on one H100.", "PBEsol search for the perfect crystal's volume, in our DFT code (2 atoms): 4 s on 8 vCPUs (AMD EPYC).", "PBEsol single points on r²SCAN's structures, in our DFT code, 4 runs (192 atoms): 400 to 1,019 s each on 16 vCPUs (AMD EPYC, AMD EPYC 9755, Intel Xeon)."]}